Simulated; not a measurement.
{"material": "P6/mmm BaAg₅(0001) on P-4m2 AlInP₂(100) [zincblende (110)]", "family": "metals on semiconductors and insulators", "design": {"substrate": "AlInP2", "film": "BaAg5", "fit": 1}, "method": "One abrupt interface between two stoichiometric slabs in vacuum, at 0 K, with the film strained to the substrate. Indices are on the axes of each space group's standard setting. Each crystal was relaxed beforehand in r²SCAN+rVV10 in VASP. The learned potential PET-MAD ranked its faces and endings, and with D3 chose the arrangement, and but for magnetic metals and some other magnets set the film's thinning and inner displacements and each slab's far face, which DFT holds as they are. r²SCAN+rVV10 in our DFT code (PAW, 480 eV, dipole correction) relaxed up to 6 Å on each side of the interface, and the same atoms of each slab alone, for up to three pairs of endings. The values are those of the pair with the highest work of separation less the cost of its two cuts, which is the potential's less what the bare slabs gain in DFT. Band edges are those of the unstrained bulk crystals in HSE06, plus any spin–orbit shift from r²SCAN in VASP, lined up by the atoms' potentials in each slab's middle, and followed to the interface along any field there.", "check_against_measurements": {"summary": "The barriers were compared with published measurements on 249 pairs, whatever face was measured and with a pair's two barriers related by its measured gap, and were 0.45 eV off for electrons and 0.53 for holes (root mean square), with the largest misses on wide gaps. Their differences between two substrates under one metal beat predicting none, though for electrons only narrowly without the gaps of over 5 eV, but those between two metals on one substrate didn't: they were 0.44 eV off against 0.38, though 70% of those measured at 0.2 eV or more had the right sign. The works were compared with those of 62 pairs, mostly from liquid drops on ceramics or glass and then raised by 28% (the median by which the solid metals' calculated surface energies exceed their liquids' measured surface tensions), and were 0.76 J/m² too high on average, most of all on nitrides, SiC and diamond, and their differences were worse than predicting none (1.04 against 0.54 J/m²). The dipole is unchecked. Where two metals' barriers were calculated to differ by 0.65 eV or more, the measured difference was typically a third of that, so a ranking of metals is the calculation's, and may not hold in real contacts. The 25 electron barriers that were calculated at 0.6 eV or less, with 1.5 eV or more for holes, were 0.5 eV too low on average. About a fifth of the library was added after this comparison: most of its magnets, ordered alloys and semimetals, every crystal of over 24 atoms, and those with Pr, Nd or a noble gas. Eleven electron barriers with those metals, seven of them Cr's, were then 0.77 eV off, or 0.43 without Cr on BN, which was 2.2 eV too low. Three more were stopped unfinished.", "properties": {"electron barrier": {"bar": "missed, with an error in a change of substrate of 0.63 eV, against a bar of 0.40 and 1.31 for predicting no change", "least_change_taken_as_resolved": "0.65 eV"}, "hole barrier": {"bar": "missed, with an error in a change of substrate of 0.80 eV, against a bar of 0.40 and 1.71 for predicting no change", "least_change_taken_as_resolved": "0.8 eV"}}, "failed": {"a barrier's change between two metals on one substrate": "an error of 0.44 eV, against a bar of 0.40 and 0.38 for predicting no change", "work of separation": "an error in a change of 1.04 J/m², against a bar of 0.45 and 0.54 for predicting no change"}}, "known_limit": "Against measurements of liquid metals on crystals with a gap, this method's works of separation did worse than predicting no change. They are those of ideal, clean faces, and can be many times the measured ones, above all on diamond, SiC and nitrides.", "warnings": ["Under this face, AlInP₂'s ordered cell has planes with unlike shares of In and Al, where a random alloy's are alike. So its bare levels and the values belong to this ordering and ending, and needn't be the alloy's.", "AlInP₂ is a small ordered cell, which stands for a crystal whose mixed atoms are usually disordered. Its gap and band edges may differ from a random one's by a few tenths of an eV.", "Nothing tests how far the two crystals would react in time, or whether this interface could be grown. Other faces, endings or oxygen contents can give very different values."], "substrate": {"formula": "AlInP2", "space_group": "P-4m2", "lattice_lengths_A": [4.0, 4.0, 5.688], "face": "(100)", "cells_in_the_ending": 1, "outer_planes_before_relaxing": "InP, AlP at 2.0 Å", "on_the_relaxed_bare_face": "each element's outermost atom lies at a depth of 0.0 Å for P, 0.6 Å for In and 2.1 Å for Al", "hse06_gap_eV": 2.19, "r2scan_rvv10_gap_without_spin_orbit_coupling_eV": 1.84, "spin_orbit_coupling_included": true, "bare_ionisation_energy_eV": 5.78, "bare_electron_affinity_eV": 3.59}, "film": {"formula": "BaAg5", "space_group": "P6/mmm", "lattice_lengths_A": [5.825, 5.825, 4.541], "face": "(0001)", "cells_in_the_ending": 1, "outer_planes_before_relaxing": "BaAg₂, Ag₃ at 2.3 Å", "on_the_relaxed_bare_face": "each element's outermost atom lies at a depth of 0.0 Å for Ba and 0.5 Å for Ag", "note": "The lattice lengths are the unstrained crystal's, and the bare levels the strained film's.", "bare_work_function_eV": 2.83}, "fit": "4 cells of BaAg₅(0001) on 5 of AlInP₂(100), with [11-20] along [001], in 113.7 Å² and 172 atoms; the film is strained by −0.9% and −2.4% in the plane and +1.7% along its normal", "values": {"electron_barrier_eV": 1.07, "hole_barrier_eV": 1.12, "work_of_separation_J_per_m2": 1.23, "shortest_distance_across_A": 2.63, "interface_dipole_eV": -1.83}, "standard_errors": {"work_of_separation_J_per_m2": 0.01, "electron_barrier_eV": 0.1, "hole_barrier_eV": 0.1, "interface_dipole_eV": 0.6, "shortest_distance_across_A": 0.09}, "definitions": {"electron_barrier_eV": "The substrate's conduction edge less the Fermi level.", "hole_barrier_eV": "The Fermi level less the substrate's valence edge.", "work_of_separation_J_per_m2": "The energy to part the interface into two relaxed slabs, with the film still strained.", "shortest_distance_across_A": "The shortest distance between an atom of the substrate and one of the film.", "interface_dipole_eV": "How far joining raises the film's levels against the substrate's, from where a common vacuum level puts them.", "standard_errors": "Rough allowances for tied endings, a field in a slab, charge in r²SCAN's bands or a semimetal's gap on the k-mesh. They aren't statistical, and leave out the method's own error."}, "search": ["the learned potential PET-MAD, with D3's dispersion, relaxed 32 placings of 4 pairs of endings, and has a work of separation of 1.34 J/m² for this one", "AlInP₂ ends, before relaxing and in one cell of its face, in InP, AlP at 2.0 Å", "BaAg₅ ends, before relaxing and in one cell of its face, in BaAg₂, Ag₃ at 2.3 Å", "AlInP₂'s indices are on its ordered cell's axes, and its (100) is the (110) face of its parent zincblende"], "other_endings": ["in the same DFT with BaAg₅ ending in Ag₃, BaAg₂ at 2.3 Å, which ranks 0.02 J/m² behind: electron barrier 1.26 eV, hole barrier 0.92 eV, dipole −0.62 eV and work of separation 1.21 J/m², with a bare work function of 4.23 eV for BaAg₅ and Ag–P nearest across (its joined cell's furthest atom, of Ba, moved 0.45 Å)", "in the same DFT with AlInP₂ ending in AlP, InP at 2.0 Å, which ranks 0.05 J/m² behind: electron barrier 0.99 eV, hole barrier 1.19 eV, dipole −1.92 eV and work of separation 1.18 J/m², with a bare ionisation energy of 5.94 eV for AlInP₂ and Ag–P nearest across (its joined cell's furthest atom, of Ag, moved 1.06 Å)", "another pair of endings ties with the first, in this ranking or in the potential's alone, so its values could have come first"], "bonding": "shortest distance across 2.63 Å (Ag–P, the film's atom first); contacts within 1.17 times their covalent radii and 0.7 Å of both atoms' shortest: Ag–P 3.5 per nm² at 2.63–2.86 Å, Ag–In 7.0 per nm² at 2.77–3.11 Å, Ba–P 4.4 per nm² at 3.02–3.30 Å, Ba–In 3.5 per nm² at 3.34–3.62 Å", "structure": {"cell_A": [[0.0, 5.688, 0.0], [-19.998, 0.0, 0.0], [0.0, 0.0, 46.08]], "symbols": "Al P In P Al P In P Al P In P Al P In P Al P In P Al P In P Al P In P Al P In P Al P In P Al P In P Al P In P Al P In P Al P In P Al P In P Al P In P Al P In P Al P In P Al P In P Al P In P Al P In P Al P In P Al P In P Al P In P Al P In P Al P In P Ag Ag Ag Ba Ag Ag Ag Ag Ag Ba Ag Ag Ag Ag Ag Ba Ag Ag Ag Ag Ag Ba Ag Ag Ag Ag Ag Ba Ag Ag Ag Ag Ag Ba Ag Ag Ag Ag Ag Ba Ag Ag Ag Ag Ag Ba Ag Ag Ag Ag Ag Ba Ag Ag Ag Ag Ag Ba Ag Ag Ag Ag Ag Ba Ag Ag Ag Ag Ag Ba Ag Ag", "substrate_atoms": 100, "positions_from_the_learned_potential_A": [[-14.0, 2.47, 7.65], [-16.0, 1.45, 6.98], [-16.0, 0.02, 9.1], [-14.0, 4.16, 9.27], [-14.0, 2.83, 11.25], [-16.0, 1.53, 11.19], [-16.0, 0.0, 13.22], [-14.0, 4.14, 13.22], [-14.0, 2.84, 15.22], [-16.0, 1.55, 15.22], [-16.0, 0.0, 17.22], [-14.0, 4.14, 17.22], [-14.0, 2.84, 19.22], [-16.0, 1.55, 19.22], [-16.0, 5.63, 21.17], [-13.96, 4.16, 21.17], [-14.03, 2.88, 23.15], [-15.99, 1.52, 23.11], [-16.05, 0.13, 25.19], [-14.15, 4.01, 25.16], [-10.0, 2.47, 7.65], [-12.0, 1.45, 6.98], [-12.0, 0.02, 9.1], [-10.0, 4.16, 9.27], [-10.0, 2.83, 11.25], [-12.0, 1.53, 11.19], [-12.0, 0.0, 13.22], [-10.0, 4.14, 13.22], [-10.0, 2.84, 15.22], [-12.0, 1.55, 15.22], [-12.0, 0.0, 17.22], [-10.0, 4.14, 17.22], [-10.0, 2.84, 19.22], [-12.0, 1.55, 19.22], [-11.97, 0.06, 21.27], [-10.0, 4.15, 21.26], [-10.01, 2.99, 23.36], [-11.99, 1.63, 23.29], [-12.33, 0.04, 25.23], [-10.0, 4.38, 25.34], [-6.0, 2.47, 7.65], [-8.0, 1.45, 6.98], [-8.0, 0.02, 9.1], [-6.0, 4.16, 9.27], [-6.0, 2.83, 11.25], [-8.0, 1.53, 11.19], [-8.0, 0.0, 13.22], [-6.0, 4.14, 13.22], [-6.0, 2.84, 15.22], [-8.0, 1.55, 15.22], [-8.0, 0.0, 17.22], [-6.0, 4.14, 17.22], [-6.0, 2.84, 19.22], [-8.0, 1.55, 19.22], [-8.04, 0.06, 21.27], [-6.04, 4.17, 21.17], [-5.97, 2.87, 23.14], [-8.01, 1.64, 23.29], [-7.68, 0.02, 25.2], [-5.86, 4.0, 25.16], [-2.0, 2.47, 7.65], [-4.0, 1.45, 6.98], [-4.0, 0.02, 9.1], [-2.0, 4.16, 9.27], [-2.0, 2.83, 11.25], [-4.0, 1.53, 11.19], [-4.0, 0.0, 13.22], [-2.0, 4.14, 13.22], [-2.0, 2.84, 15.22], [-4.0, 1.55, 15.22], [-4.0, 0.0, 17.22], [-2.0, 4.14, 17.22], [-2.0, 2.84, 19.22], [-4.0, 1.55, 19.22], [-3.99, 5.62, 21.17], [-1.97, 4.11, 21.23], [-2.02, 2.78, 23.2], [-4.01, 1.52, 23.11], [-3.97, 0.13, 25.19], [-2.16, 3.91, 25.25], [-18.0, 2.47, 7.65], [-0.0, 1.45, 6.98], [-20.0, 0.02, 9.1], [-18.0, 4.16, 9.27], [-18.0, 2.83, 11.25], [-20.0, 1.53, 11.19], [0.0, 0.0, 13.22], [-18.0, 4.14, 13.22], [-18.0, 2.84, 15.22], [0.0, 1.55, 15.22], [0.0, 0.0, 17.22], [-18.0, 4.14, 17.22], [-18.0, 2.84, 19.22], [0.0, 1.55, 19.22], [-0.0, 0.01, 21.21], [-18.03, 4.11, 21.22], [-17.98, 2.78, 23.19], [-0.0, 1.48, 23.33], [-0.01, 5.2, 24.96], [-17.85, 3.92, 25.23], [-7.45, 0.3, 39.1], [-9.95, 4.56, 39.09], [-7.45, 3.14, 39.1], [-9.95, 1.72, 36.96], [-6.62, 1.72, 36.81], [-8.27, 4.56, 36.81], [-7.44, 0.29, 34.53], [-9.95, 4.56, 34.53], [-7.45, 3.14, 34.53], [-9.95, 1.69, 32.23], [-6.64, 1.73, 32.22], [-8.25, 4.54, 32.22], [-7.48, 0.28, 29.92], [-9.95, 4.53, 29.96], [-7.5, 3.07, 29.86], [-9.96, 1.77, 27.3], [-6.62, 1.51, 27.46], [-8.34, 4.6, 27.65], [-2.45, 3.14, 39.1], [-4.95, 1.72, 39.09], [-2.45, 0.3, 39.1], [-4.95, 4.56, 36.96], [-1.62, 4.57, 36.81], [-3.27, 1.72, 36.81], [-2.44, 3.14, 34.53], [-4.95, 1.72, 34.53], [-2.45, 0.29, 34.53], [-4.94, 4.57, 32.3], [-1.61, 4.55, 32.2], [-3.26, 1.75, 32.21], [-2.38, 3.14, 29.81], [-4.97, 1.67, 29.96], [-2.42, 0.34, 29.95], [-4.95, 4.37, 28.04], [-1.49, 5.08, 27.54], [-3.43, 1.51, 27.55], [-17.45, 0.3, 39.1], [-19.95, 4.56, 39.09], [-17.45, 3.14, 39.1], [-19.94, 1.72, 36.96], [-16.62, 1.72, 36.81], [-18.27, 4.56, 36.81], [-17.44, 0.29, 34.53], [-19.94, 4.56, 34.53], [-17.45, 3.14, 34.53], [-19.95, 1.72, 32.18], [-16.64, 1.75, 32.21], [-18.29, 4.55, 32.2], [-17.49, 0.36, 29.95], [-19.95, 4.65, 29.86], [-17.52, 3.16, 29.8], [-19.96, 2.3, 27.14], [-16.5, 1.55, 27.55], [-18.4, 5.08, 27.52], [-12.45, 3.14, 39.1], [-14.95, 1.72, 39.09], [-12.45, 0.3, 39.1], [-14.95, 4.56, 36.96], [-11.62, 4.57, 36.81], [-13.27, 1.72, 36.81], [-12.44, 3.14, 34.53], [-14.95, 1.72, 34.53], [-12.45, 0.29, 34.53], [-14.96, 4.58, 32.31], [-11.64, 4.54, 32.23], [-13.25, 1.73, 32.22], [-12.39, 3.08, 29.86], [-14.94, 1.7, 29.96], [-12.41, 0.29, 29.92], [-14.94, 4.42, 28.05], [-11.55, 4.6, 27.65], [-13.29, 1.55, 27.49]], "relaxed_positions_A": [[-14.0, 2.47, 7.65], [-16.0, 1.45, 6.98], [-16.0, 0.02, 9.1], [-14.0, 4.16, 9.27], [-14.0, 2.83, 11.25], [-16.0, 1.53, 11.19], [-16.0, 0.0, 13.22], [-14.0, 4.14, 13.22], [-14.0, 2.84, 15.22], [-16.0, 1.55, 15.22], [-16.0, 0.0, 17.22], [-14.0, 4.14, 17.22], [-14.0, 2.84, 19.22], [-16.0, 1.55, 19.22], [-16.0, 5.63, 21.18], [-13.96, 4.17, 21.18], [-14.03, 2.89, 23.16], [-15.98, 1.52, 23.12], [-16.06, 0.16, 25.23], [-14.14, 4.02, 25.18], [-10.0, 2.47, 7.65], [-12.0, 1.45, 6.98], [-12.0, 0.02, 9.1], [-10.0, 4.16, 9.27], [-10.0, 2.83, 11.25], [-12.0, 1.53, 11.19], [-12.0, 0.0, 13.22], [-10.0, 4.14, 13.22], [-10.0, 2.84, 15.22], [-12.0, 1.55, 15.22], [-12.0, 0.0, 17.22], [-10.0, 4.14, 17.22], [-10.0, 2.84, 19.22], [-12.0, 1.55, 19.22], [-11.96, 0.06, 21.28], [-10.0, 4.15, 21.26], [-10.0, 3.01, 23.37], [-11.99, 1.65, 23.29], [-12.32, 0.06, 25.23], [-10.0, 4.39, 25.36], [-6.0, 2.47, 7.65], [-8.0, 1.45, 6.98], [-8.0, 0.02, 9.1], [-6.0, 4.16, 9.27], [-6.0, 2.83, 11.25], [-8.0, 1.53, 11.19], [-8.0, 0.0, 13.22], [-6.0, 4.14, 13.22], [-6.0, 2.84, 15.22], [-8.0, 1.55, 15.22], [-8.0, 0.0, 17.22], [-6.0, 4.14, 17.22], [-6.0, 2.84, 19.22], [-8.0, 1.55, 19.22], [-8.04, 0.06, 21.28], [-6.04, 4.17, 21.18], [-5.97, 2.88, 23.15], [-8.01, 1.65, 23.28], [-7.67, 0.04, 25.21], [-5.86, 4.0, 25.18], [-2.0, 2.47, 7.65], [-4.0, 1.45, 6.98], [-4.0, 0.02, 9.1], [-2.0, 4.16, 9.27], [-2.0, 2.83, 11.25], [-4.0, 1.53, 11.19], [-4.0, 0.0, 13.22], [-2.0, 4.14, 13.22], [-2.0, 2.84, 15.22], [-4.0, 1.55, 15.22], [-4.0, 0.0, 17.22], [-2.0, 4.14, 17.22], [-2.0, 2.84, 19.22], [-4.0, 1.55, 19.22], [-3.99, 5.62, 21.17], [-1.97, 4.11, 21.23], [-2.04, 2.78, 23.21], [-4.02, 1.52, 23.12], [-3.96, 0.16, 25.22], [-2.17, 3.91, 25.27], [-18.0, 2.47, 7.65], [-0.0, 1.45, 6.98], [-20.0, 0.02, 9.1], [-18.0, 4.16, 9.27], [-18.0, 2.83, 11.25], [-20.0, 1.53, 11.19], [0.0, 0.0, 13.22], [-18.0, 4.14, 13.22], [-18.0, 2.84, 15.22], [0.0, 1.55, 15.22], [0.0, 0.0, 17.22], [-18.0, 4.14, 17.22], [-18.0, 2.84, 19.22], [0.0, 1.55, 19.22], [-0.0, 0.01, 21.22], [-18.03, 4.11, 21.22], [-17.97, 2.78, 23.19], [-0.0, 1.49, 23.34], [-0.01, 5.17, 24.91], [-17.84, 3.92, 25.24], [-7.45, 0.29, 39.11], [-9.95, 4.56, 39.09], [-7.46, 3.13, 39.11], [-9.95, 1.71, 36.97], [-6.62, 1.71, 36.81], [-8.27, 4.56, 36.81], [-7.45, 0.29, 34.53], [-9.95, 4.56, 34.53], [-7.45, 3.13, 34.53], [-9.95, 1.66, 32.24], [-6.66, 1.74, 32.21], [-8.26, 4.51, 32.22], [-7.48, 0.27, 29.94], [-9.95, 4.53, 29.94], [-7.52, 3.06, 29.86], [-9.96, 1.76, 27.27], [-6.62, 1.53, 27.48], [-8.3, 4.59, 27.65], [-2.45, 3.13, 39.11], [-4.95, 1.71, 39.09], [-2.46, 0.29, 39.11], [-4.95, 4.55, 36.97], [-1.62, 4.56, 36.81], [-3.27, 1.71, 36.81], [-2.45, 3.13, 34.53], [-4.95, 1.71, 34.53], [-2.45, 0.29, 34.53], [-4.94, 4.58, 32.31], [-1.62, 4.54, 32.2], [-3.25, 1.76, 32.22], [-2.38, 3.15, 29.82], [-4.97, 1.67, 29.97], [-2.42, 0.35, 29.96], [-4.96, 4.39, 28.06], [-1.51, 5.05, 27.56], [-3.4, 1.55, 27.57], [-17.45, 0.29, 39.11], [-19.95, 4.56, 39.09], [-17.46, 3.13, 39.11], [-19.95, 1.71, 36.97], [-16.62, 1.71, 36.81], [-18.27, 4.56, 36.81], [-17.45, 0.29, 34.53], [-19.95, 4.56, 34.53], [-17.45, 3.13, 34.53], [-19.95, 1.72, 32.16], [-16.64, 1.76, 32.22], [-18.28, 4.55, 32.21], [-17.49, 0.36, 29.96], [-19.95, 4.65, 29.85], [-17.52, 3.16, 29.82], [-19.96, 2.28, 27.1], [-16.52, 1.58, 27.58], [-18.38, 5.05, 27.56], [-12.45, 3.13, 39.11], [-14.95, 1.71, 39.09], [-12.46, 0.29, 39.11], [-14.95, 4.55, 36.97], [-11.62, 4.56, 36.81], [-13.27, 1.71, 36.81], [-12.45, 3.13, 34.53], [-14.95, 1.71, 34.53], [-12.45, 0.29, 34.53], [-14.96, 4.59, 32.32], [-11.64, 4.51, 32.22], [-13.24, 1.74, 32.21], [-12.38, 3.07, 29.86], [-14.93, 1.69, 29.96], [-12.41, 0.28, 29.94], [-14.93, 4.44, 28.07], [-11.59, 4.58, 27.65], [-13.28, 1.57, 27.5]], "largest_force_eV_per_A": 0.034}, "run_times": ["structure search with the learned potential PET-MAD and D3 (172 atoms): 374 s on 16 vCPUs (AMD EPYC).", "r²SCAN+rVV10 potentials and edges of a bulk crystal in our DFT code (4 atoms): 5 s on 16 vCPUs (AMD EPYC).", "HSE06 band edges of a bulk crystal in our DFT code (4 atoms): 7 s on 16 vCPUs (AMD EPYC).", "r²SCAN+rVV10 relaxation of a slab in our DFT code, 7 runs (72 to 172 atoms): 50 to 1,013 s each on 16 vCPUs (AMD EPYC).", "r²SCAN+rVV10 single point of a slab in our DFT code, 3 runs (172 atoms): 254 to 556 s each on 60 vCPUs (Intel Xeon).", "r²SCAN+rVV10 single point of a slab in our DFT code, 4 runs (72 to 100 atoms): 46 to 110 s each on 16 vCPUs (AMD EPYC)."]}